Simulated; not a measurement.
{"formula": "Li11GeAs5", "space_group": "Cm", "property": "plasma frequency and Fermi velocity", "method": {"name": "r²SCAN", "program": "The DFT code and BoltzTraP2 26.3.1", "known_error": "In our tests on 28 metals, its plasma frequencies missed the measured ones by 13% in the median and were mostly too high, most of all in the magnets Fe and FeSn, at 1.7 and 2.6 times the measured."}, "notes": ["BoltzTraP2 interpolated the bands from 1528 irreducible k-points. The sums over the Fermi surface are at 300 K, without spin–orbit coupling. The plasma frequency is Drude's, unscreened. All electrons are taken to have one mean free path λ, which isn't calculated. Correlations that make electrons heavier are left out."], "caution": "Some of these results are doubtful; see the notes after them.", "values": {"plasma_frequency_eV": 0.37, "rms_fermi_velocity_1e5_m_per_s": 2.24, "resistivity_times_mean_free_path_1e-16_ohm_m2": 897, "lowest_plasma_frequency_eV": 0.16, "highest_plasma_frequency_eV": 0.58, "resistivity_times_mean_free_path_along_best_axis_1e-16_ohm_m2": 396, "resistivity_times_mean_free_path_along_worst_axis_1e-16_ohm_m2": null}, "structure": {"cell": {"a": 14.229, "b": 4.238, "c": 10.591, "beta": 118.61}, "sites": [["Li", "2a", 0, 0, 0], ["Li", "2a", 0.0016, 0, 0.5201], ["Li", "2a", 0.1784, 0, 0.8223], ["Li", "2a", 0.1988, 0, 0.3285], ["Li", "2a", 0.3992, 0, 0.2123], ["Li", "2a", 0.5659, 0, 0.1628], ["Li", "2a", 0.6001, 0, 0.9319], ["Li", "2a", 0.5999, 0, 0.4415], ["Li", "2a", 0.789, 0, 0.7297], ["Li", "2a", 0.7998, 0, 0.2482], ["Li", "2a", 0.816, 0, 0.0151], ["Ge", "2a", 0.4064, 0, 0.6509], ["As", "2a", 0.0027, 0, 0.2658], ["As", "2a", 0.2018, 0, 0.0861], ["As", "2a", 0.3898, 0, 0.8735], ["As", "2a", 0.5851, 0, 0.6783], ["As", "2a", 0.8055, 0, 0.5008]], "relaxed_in": "r²SCAN", "starting_structure": "a guess, made by putting other elements into another crystal's structure, and relaxing or resizing it with learned potentials"}, "ground_state": {"method": "r²SCAN", "program": "dft", "energy_above_hull_meV_per_atom": 14, "magnetic_order": "none"}, "notes_on_the_results": {"notes": ["The plasma frequency is 0.58 eV along b, 0.21 at 11° from the normal to the ab plane and 0.16 at 11° from a, with a root mean square of 0.37. On their own k-mesh, these sums have 0.017 states per eV and atom at the Fermi level.", "The resistivity times λ is 396 × 10⁻¹⁶ Ω m² along b, 1900 at 10° from the normal to the ab plane and 3300 at 10° from a, with a harmonic mean of 897. A product of over 999 isn't given as a value, since it is only rough, and the k-mesh's noise can make it far too low.", "A plasma frequency under 0.2 eV may be mostly the k-mesh's noise.", "In this method it has few carriers, whose number rests on a slight overlap of the bands, so these figures are only rough.", "The remaining notes are on the crystal's structure and ground state.", "The ground state's bands, in r²SCAN, touch or overlap only slightly, and that functional can close a real gap."]}, "run_times": {"this_property": ["r²SCAN single point with band energies, 7 runs (17 atoms, 180 k-points): from 18 s (bands at 85 k-points) to 63 s (bands at 320 k-points) on 16 vCPUs, summing to 4.8 min.", "BoltzTraP2, band interpolation and Boltzmann transport, 4 runs (17 atoms, 4 bands): from 3 s (85 irreducible k-points) to 15 s (1,528 irreducible k-points) on 4 vCPUs (AMD EPYC), summing to 27 s.", "Together these used 78 vCPU-minutes."]}}